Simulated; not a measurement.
{"formula": "SrMnPoO6", "space_group": "P312", "property": "band gap", "method": {"name": "HSE06, without phonons or spin–orbit coupling, but for the values that name the coupling", "program": "dft", "known_error": "In our tests on 44 magnetic insulators of 3d metals, HSE06 missed the measured gap, mostly an edge of absorption, by 0.7 eV on average, and was usually too wide."}, "notes": ["Whether the gap is direct is judged in the zone of the magnetic cell, which is twice as large as the crystal's primitive cell and folds its bands.", "Excitations within a partly filled d shell can absorb light far below this gap.", "That is with the moments along c, and is only an estimate, since a magnet's band edges may be other states in the two methods.", "The remaining notes are on the crystal's structure and ground state.", "Nearly all the compounds of Po from which the hull is built are copies of like elements' compounds, so a missing competing phase is likelier than usual.", "r²SCAN can choose the wrong magnetic order, or give one to a crystal that really has none."], "caution": "The crystal's structure or ground state is in some doubt; see the notes after the results.", "structure": {"cell": {"a": 5.222, "c": 5.413}, "sites": [["Sr", "1a", 0, 0, 0], ["Mn", "1d", "1/3", "2/3", 0.5], ["Po", "1f", "2/3", "1/3", 0.5], ["O", "6l", 0.0213, 0.3877, 0.7038]], "relaxed_in": "r²SCAN", "starting_structure": "a guess, made by putting other elements into another crystal's structure, with its cell estimated from like compounds, by learned potentials and a fit to DFT's volumes"}, "values": {"band_gap_eV": 3.1, "gap_type": "indirect", "least_direct_gap_eV": 3.18, "band_gap_with_spin_orbit_eV": 3.13}, "ground_state": {"method": "r²SCAN", "program": "dft", "energy_above_hull_meV_per_atom": 35, "band_gap_eV": 1.76, "band_gap_with_spin_orbit_eV": 1.79, "magnetic_order": "antiferromagnetic"}, "notes_on_the_results": {"notes": ["The gap with spin–orbit coupling is HSE06's, plus the 0.03 eV that the coupling adds to the gap in r²SCAN on this structure.", "The remaining notes are on the crystal's structure and ground state.", "A non-collinear magnetic order, of which none was calculated, is likely to be lower."]}, "run_times": {"this_property": ["HSE06 single point (18 atoms, 32 k-points, spin-polarised): 52 s on 16 vCPUs (Intel Xeon)."]}}